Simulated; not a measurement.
{"formula": "Ti6InSi", "space_group": "P-6m2", "property": "magnetic ground state among collinear orders", "method": {"name": "r²SCAN", "program": "dft", "known_error": "On metals with no moment on V to Ni or in an f shell in our tests, it told rightly whether a magnet has a net moment or is an antiferromagnet in 4 of 7, gave moments to 7 of 18 that have no magnetic order, and made weak magnets' moments several times too large. Its competing phases and elements may have used any of our builds. Put on one zero, their energies agreed within 0.13 meV per atom in nine of ten, but about one magnetic run in fifty ended in another state."}, "notes": ["The moments are spins alone, and a site's is that within a sphere whose radius is about 0.4 of its atom's shortest bond.", "A label such as Ti1 counts that element's sites, in the structure's order."], "caution": "Some of these results are doubtful; see the notes after them.", "values": {"magnetic_order": "antiferromagnetic", "kind_of_order_is_decided_in_this_method": false, "net_moment_μB_per_formula_unit": 0.0, "site_moments_μB": {"Ti1": [0.2, -0.2, 0.1, -0.1], "Ti2": [0.34, -0.34, 0.08, -0.08]}, "list_of_orders": [{"order": "the ground state's order (spins opposed in all of the Ti1–Ti2 pairs at 4.04 Å)", "energy_meV_per_magnetic_atom": -0.8}, {"order": "no moments", "energy_meV_per_magnetic_atom": 0}]}, "structure": {"cell": {"a": 5.76, "c": 4.653}, "sites": [["Ti", "3j", 0.4945, 0.5055, 0], ["Ti", "3k", 0.8325, 0.1675, 0.5], ["In", "1a", 0, 0, 0], ["Si", "1d", "1/3", "2/3", 0.5]], "relaxed_in": "r²SCAN", "starting_structure": "a guess, made by putting other elements into a known structure and scaling its cell"}, "ground_state": {"method": "r²SCAN", "program": "dft", "energy_above_hull_meV_per_atom": 69}, "notes_on_the_results": {"notes": ["By their coarse meshes of k-points, the list's energies can be several meV off.", "The magnetic order is undecided, since the lowest states are too close to rank with confidence. The values are for one of them. Spins are opposed in all of the Ti1–Ti2 pairs at 4.04 Å and in none at 4.10 Å. The spins form alternating (110) layers, 2.9 Å apart. Only some starts reach its moments, and DFT often gives such a metal moments that the real one lacks, so this one's may not be real.", "This is the lowest state found from eight collinear starts. The list's distances and energies, per magnetic atom, are from rougher runs with fewer k-points, on the structure relaxed from parallel spins. With the full k-points, and relaxed only where that promised a gain, this state lies 0.6 meV per magnetic atom below the state without moments. Relaxing this order promised next to no gain, so its structure is the one to which the parallel start relaxed. The atoms that count as magnetic here are 1/3 of the Ti."]}}